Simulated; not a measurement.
{"material": "Fd-3m SrPd₂(100) on Fm-3m MgS(100)", "family": "metals on semiconductors and insulators", "design": {"substrate": "MgS", "film": "SrPd2", "fit": 1}, "method": "One abrupt interface between two stoichiometric slabs in vacuum, at 0 K, with the film strained to the substrate. Indices are on the axes of each space group's standard setting. Each crystal was relaxed beforehand in r²SCAN+rVV10 in VASP. The learned potential PET-MAD ranked its faces and endings, and with D3 chose the arrangement, and but for magnetic metals and some other magnets set the film's thinning and inner displacements and each slab's far face, which DFT holds as they are. r²SCAN+rVV10 in our DFT code (PAW, 480 eV, dipole correction) relaxed up to 6 Å on each side of the interface, and the same atoms of each slab alone, for up to three pairs of endings. The values are those of the pair with the highest work of separation less the cost of its two cuts, which is the potential's less what the bare slabs gain in DFT. Band edges are those of the unstrained bulk crystals in HSE06, plus any spin–orbit shift from r²SCAN in VASP, lined up by the atoms' potentials in each slab's middle, and followed to the interface along any field there.", "check_against_measurements": {"summary": "The barriers were compared with published measurements on 249 pairs, whatever face was measured and with a pair's two barriers related by its measured gap, and were 0.45 eV off for electrons and 0.53 for holes (root mean square), with the largest misses on wide gaps. Their differences between two substrates under one metal beat predicting none, though for electrons only narrowly without the gaps of over 5 eV, but those between two metals on one substrate didn't: they were 0.44 eV off against 0.38, though 70% of those measured at 0.2 eV or more had the right sign. The works were compared with those of 62 pairs, mostly from liquid drops on ceramics or glass and then raised by 28% (the median by which the solid metals' calculated surface energies exceed their liquids' measured surface tensions), and were 0.76 J/m² too high on average, most of all on nitrides, SiC and diamond, and their differences were worse than predicting none (1.04 against 0.54 J/m²). The dipole is unchecked. Where two metals' barriers were calculated to differ by 0.65 eV or more, the measured difference was typically a third of that, so a ranking of metals is the calculation's, and may not hold in real contacts. The 25 electron barriers that were calculated at 0.6 eV or less, with 1.5 eV or more for holes, were 0.5 eV too low on average. About a fifth of the library was added after this comparison: most of its magnets, ordered alloys and semimetals, every crystal of over 24 atoms, and those with Pr, Nd or a noble gas. Eleven electron barriers with those metals, seven of them Cr's, were then 0.77 eV off, or 0.43 without Cr on BN, which was 2.2 eV too low. Three more were stopped unfinished.", "properties": {"electron barrier": {"bar": "missed, with an error in a change of substrate of 0.63 eV, against a bar of 0.40 and 1.31 for predicting no change", "least_change_taken_as_resolved": "0.65 eV"}, "hole barrier": {"bar": "missed, with an error in a change of substrate of 0.80 eV, against a bar of 0.40 and 1.71 for predicting no change", "least_change_taken_as_resolved": "0.8 eV"}}, "failed": {"a barrier's change between two metals on one substrate": "an error of 0.44 eV, against a bar of 0.40 and 0.38 for predicting no change", "work of separation": "an error in a change of 1.04 J/m², against a bar of 0.45 and 0.54 for predicting no change"}}, "known_limit": "Against measurements of liquid metals on crystals with a gap, this method's works of separation did worse than predicting no change. They are those of ideal, clean faces, and can be many times the measured ones, above all on diamond, SiC and nitrides. Our DFT code often warns that a k-mesh, which is shifted off Γ, lacks the crystal's symmetry. For 107 bulk crystals with that warning, the HSE06 gaps were within 0.1 eV of VASP's. Its effect on the slabs is untested.", "warnings": ["Nothing tests how far the two crystals would react in time, or whether this interface could be grown. Other faces, endings or oxygen contents can give very different values."], "substrate": {"formula": "MgS", "space_group": "Fm-3m", "lattice_lengths_A": [5.18, 5.18, 5.18], "face": "(100)", "cells_in_the_ending": 1, "outer_planes_before_relaxing": "MgS, MgS at 2.6 Å", "on_the_relaxed_bare_face": "each element's outermost atom lies at a depth of 0.0 Å for S and 0.2 Å for Mg", "hse06_gap_eV": 3.83, "r2scan_rvv10_gap_without_spin_orbit_coupling_eV": 3.46, "spin_orbit_coupling_included": false, "bare_ionisation_energy_eV": 5.99, "bare_electron_affinity_eV": 2.16}, "film": {"formula": "SrPd2", "space_group": "Fd-3m", "lattice_lengths_A": [7.834, 7.834, 7.834], "face": "(100)", "cells_in_the_ending": 1, "outer_planes_before_relaxing": "Pd₂, Sr at 1.0 Å, Pd₂ at 2.0 Å, Sr at 2.9 Å", "on_the_relaxed_bare_face": "each element's outermost atom lies at a depth of 0.0 Å for Pd and 0.3 Å for Sr", "note": "The lattice lengths are the unstrained crystal's, and the bare levels the strained film's.", "bare_work_function_eV": 3.85}, "fit": "4 cells of SrPd₂(100) on 9 of MgS(100), with [01-1] along [011], in 120.8 Å² and 198 atoms; the film is strained by −0.8% and −0.8% in the plane and +1.1% along its normal", "values": {"electron_barrier_eV": 1.07, "hole_barrier_eV": 2.76, "work_of_separation_J_per_m2": 1.05, "shortest_distance_across_A": 2.5, "interface_dipole_eV": 0.62}, "standard_errors": {}, "definitions": {"electron_barrier_eV": "The substrate's conduction edge less the Fermi level.", "hole_barrier_eV": "The Fermi level less the substrate's valence edge.", "work_of_separation_J_per_m2": "The energy to part the interface into two relaxed slabs, with the film still strained.", "shortest_distance_across_A": "The shortest distance between an atom of the substrate and one of the film.", "interface_dipole_eV": "How far joining raises the film's levels against the substrate's, from where a common vacuum level puts them."}, "search": ["the learned potential PET-MAD, with D3's dispersion, relaxed 30 placings of 3 pairs of endings, and has a work of separation of 1.28 J/m² for this one", "MgS ends, before relaxing and in one cell of its face, in MgS, MgS at 2.6 Å", "SrPd₂ ends, before relaxing and in one cell of its face, in Pd₂, Sr at 1.0 Å, Pd₂ at 2.0 Å, Sr at 2.9 Å"], "other_endings": ["in the same DFT with SrPd₂ ending in Pd, Sr at 1.0 Å, Pd₂ at 2.0 Å, Sr at 2.9 Å (the cut goes through a plane of Pd₂, and leaves it partly filled, with Pd), which ranks 0.30 J/m² behind: electron barrier 0.95 eV, hole barrier 2.89 eV, dipole +0.09 eV and work of separation 0.87 J/m², with a bare work function of 3.20 eV for SrPd₂ and Pd–S nearest across (its joined cell's furthest atom, of Pd, moved 2.28 Å; less sure, for a rearranged joined cell and a rearranged bare slab)", "in the same DFT with SrPd₂ ending in Sr, Pd₂ at 1.0 Å, Sr at 2.0 Å, Pd₂ at 2.9 Å, which ranks 0.43 J/m² behind: electron barrier 1.55 eV, hole barrier 2.28 eV, dipole −1.24 eV and work of separation 0.62 J/m², with a bare work function of 2.48 eV for SrPd₂ and Pd–Mg nearest across (its joined cell's furthest atom, of Mg, moved 1.79 Å; less sure, for a rearranged joined cell and the start of a reaction or of mixing)"], "bonding": "shortest distance across 2.50 Å (Pd–S, the film's atom first); contacts within 1.17 times their covalent radii and 0.7 Å of both atoms' shortest: Pd–S 6.6 per nm² at 2.50–2.60 Å, Pd–Mg 8.3 per nm² at 2.62–3.18 Å, Sr–S 2.5 per nm² at 2.93–3.31 Å, Sr–Mg 4.1 per nm² at 3.40–3.69 Å", "structure": {"cell_A": [[10.989, 0.0, 0.0], [0.0, 10.989, 0.0], [0.0, 0.0, 43.2]], "symbols": "Mg S Mg S Mg S Mg S Mg S Mg S Mg S Mg S Mg S Mg S Mg S Mg S Mg S Mg S Mg S Mg S Mg S Mg S Mg S Mg S Mg S Mg S Mg S Mg S Mg S Mg S Mg S Mg S Mg S Mg S Mg S Mg S Mg S Mg S Mg S Mg S Mg S Mg S Mg S Mg S Mg S Mg S Mg S Mg S Mg S Mg S Mg S Mg S Mg S Mg S Mg S Mg S Mg S Mg S Mg S Mg S Mg S Mg S Mg S Mg S Mg S Mg S Mg S Sr Pd Pd Sr Pd Pd Sr Pd Pd Sr Pd Pd Sr Pd Pd Sr Pd Pd Sr Pd Pd Sr Pd Pd Sr Pd Pd Sr Pd Pd Sr Pd Pd Sr Pd Pd Sr Pd Pd Sr Pd Pd Sr Pd Pd Sr Pd Pd Sr Pd Pd Sr Pd Pd Sr Pd Pd Sr Pd Pd Sr Pd Pd Sr Pd Pd Sr Pd Pd Sr Pd Pd", "substrate_atoms": 126, "positions_from_the_learned_potential_A": [[3.66, 3.66, 7.4], [1.83, 1.83, 7.22], [1.83, 1.83, 9.83], [10.99, 3.66, 9.91], [0.0, 0.0, 12.47], [1.83, 1.83, 12.47], [1.83, 1.83, 15.06], [3.66, 10.99, 15.06], [0.0, 0.0, 17.65], [1.83, 1.83, 17.65], [1.85, 1.84, 20.27], [10.98, 10.97, 20.31], [0.09, 0.04, 22.85], [1.89, 1.83, 22.96], [3.66, 7.32, 7.4], [1.83, 5.49, 7.22], [1.83, 5.49, 9.83], [10.99, 7.32, 9.91], [0.0, 3.66, 12.47], [1.83, 5.49, 12.47], [1.83, 5.49, 15.06], [3.66, 3.66, 15.06], [0.0, 3.66, 17.65], [1.83, 5.49, 17.65], [1.82, 5.48, 20.21], [10.98, 3.69, 20.31], [0.1, 3.63, 22.85], [1.88, 5.6, 22.86], [3.66, 10.99, 7.4], [1.83, 9.15, 7.22], [1.83, 9.16, 9.83], [10.99, 10.99, 9.91], [0.0, 7.33, 12.47], [1.83, 9.16, 12.47], [1.83, 9.16, 15.06], [3.66, 7.33, 15.06], [0.0, 7.33, 17.65], [1.83, 9.16, 17.65], [1.82, 9.18, 20.21], [10.94, 7.33, 20.31], [0.04, 7.33, 22.8], [1.88, 9.07, 22.86], [7.32, 3.66, 7.4], [5.49, 1.83, 7.22], [5.49, 1.83, 9.83], [3.66, 3.66, 9.91], [3.66, 0.0, 12.47], [5.49, 1.83, 12.47], [5.49, 1.83, 15.06], [7.33, 0.0, 15.06], [3.66, 0.0, 17.65], [5.49, 1.83, 17.65], [5.48, 1.84, 20.27], [3.66, 0.0, 20.25], [3.66, 10.92, 22.76], [5.44, 1.84, 22.96], [7.32, 7.32, 7.4], [5.49, 5.49, 7.22], [5.49, 5.49, 9.83], [3.66, 7.32, 9.91], [3.66, 3.66, 12.47], [5.49, 5.49, 12.47], [5.49, 5.49, 15.06], [7.33, 3.66, 15.06], [3.66, 3.66, 17.65], [5.49, 5.49, 17.65], [5.5, 5.48, 20.21], [3.66, 3.67, 20.25], [3.66, 3.74, 22.76], [5.45, 5.59, 22.85], [7.32, 10.99, 7.4], [5.49, 9.15, 7.22], [5.49, 9.16, 9.83], [3.66, 10.99, 9.91], [3.66, 7.33, 12.47], [5.49, 9.16, 12.47], [5.49, 9.16, 15.06], [7.33, 7.33, 15.06], [3.66, 7.33, 17.65], [5.49, 9.16, 17.65], [5.5, 9.18, 20.21], [3.66, 7.33, 20.11], [3.67, 7.33, 22.46], [5.45, 9.07, 22.86], [10.99, 3.66, 7.4], [9.16, 1.83, 7.22], [9.16, 1.83, 9.83], [7.33, 3.66, 9.91], [7.33, 0.0, 12.47], [9.16, 1.83, 12.47], [9.16, 1.83, 15.06], [10.99, 10.99, 15.06], [7.33, 0.0, 17.65], [9.16, 1.83, 17.65], [9.16, 1.84, 20.24], [7.33, 10.97, 20.3], [7.24, 0.05, 22.83], [9.16, 1.84, 22.82], [10.99, 7.32, 7.4], [9.16, 5.49, 7.22], [9.16, 5.49, 9.83], [7.33, 7.32, 9.91], [7.33, 3.66, 12.47], [9.16, 5.49, 12.47], [9.16, 5.49, 15.06], [10.99, 3.66, 15.06], [7.33, 3.66, 17.65], [9.16, 5.49, 17.65], [9.16, 5.48, 20.19], [7.33, 3.69, 20.3], [7.24, 3.62, 22.83], [9.15, 5.53, 23.26], [10.99, 10.99, 7.4], [9.16, 9.15, 7.22], [9.16, 9.16, 9.83], [7.33, 10.99, 9.91], [7.33, 7.33, 12.47], [9.16, 9.16, 12.47], [9.16, 9.16, 15.06], [10.99, 7.33, 15.06], [7.33, 7.33, 17.65], [9.16, 9.16, 17.65], [9.16, 9.18, 20.19], [7.38, 7.33, 20.31], [7.28, 7.33, 22.8], [9.15, 9.13, 23.26], [9.13, 4.58, 35.98], [0.89, 8.67, 34.87], [0.89, 6.0, 34.87], [9.12, 7.33, 33.81], [2.27, 10.08, 32.96], [10.49, 10.08, 32.96], [0.88, 7.33, 31.91], [9.13, 5.96, 30.96], [9.13, 8.71, 30.95], [0.91, 4.58, 29.93], [10.5, 7.33, 29.0], [2.28, 7.33, 29.01], [9.13, 10.14, 28.02], [0.93, 8.71, 27.13], [0.92, 5.96, 27.13], [9.13, 7.33, 25.95], [2.18, 10.07, 25.07], [10.49, 9.98, 25.21], [3.64, 4.58, 35.98], [6.38, 8.67, 34.87], [6.38, 6.0, 34.87], [3.63, 7.33, 33.81], [7.76, 10.08, 32.96], [5.0, 10.08, 32.96], [6.38, 7.33, 31.91], [3.63, 5.96, 30.96], [3.63, 8.71, 30.95], [6.35, 4.58, 29.93], [4.98, 7.33, 29.01], [7.76, 7.33, 29.01], [3.63, 10.14, 27.92], [6.34, 8.71, 27.13], [6.34, 5.96, 27.13], [3.59, 7.33, 25.8], [7.77, 9.97, 25.21], [5.08, 10.05, 25.08], [9.13, 10.07, 35.98], [0.89, 3.17, 34.87], [0.89, 0.5, 34.87], [9.12, 1.83, 33.81], [2.27, 4.59, 32.96], [10.49, 4.58, 32.96], [0.88, 1.84, 31.91], [9.13, 0.46, 30.96], [9.13, 3.21, 30.95], [0.91, 10.09, 29.93], [10.5, 1.84, 28.97], [2.27, 1.84, 28.97], [9.12, 4.53, 28.02], [0.9, 3.21, 27.03], [0.9, 0.47, 27.03], [9.12, 1.84, 25.71], [2.18, 4.59, 25.07], [10.48, 4.68, 25.21], [3.64, 10.07, 35.98], [6.38, 3.17, 34.87], [6.38, 0.5, 34.87], [3.63, 1.83, 33.81], [7.76, 4.59, 32.96], [5.0, 4.58, 32.96], [6.38, 1.84, 31.91], [3.63, 0.46, 30.96], [3.63, 3.21, 30.95], [6.35, 10.09, 29.93], [5.0, 1.84, 28.97], [7.75, 1.84, 28.97], [3.63, 4.53, 27.92], [6.37, 3.21, 27.03], [6.37, 0.47, 27.02], [3.65, 1.84, 25.61], [7.77, 4.69, 25.21], [5.08, 4.62, 25.08]], "relaxed_positions_A": [[3.66, 3.66, 7.4], [1.83, 1.83, 7.22], [1.83, 1.83, 9.83], [10.99, 3.66, 9.91], [0.0, 0.0, 12.47], [1.83, 1.83, 12.47], [1.83, 1.83, 15.06], [3.66, 10.99, 15.06], [0.0, 0.0, 17.65], [1.83, 1.83, 17.65], [1.85, 1.83, 20.31], [10.98, 10.97, 20.29], [0.1, 0.04, 22.91], [1.89, 1.83, 22.88], [3.66, 7.32, 7.4], [1.83, 5.49, 7.22], [1.83, 5.49, 9.83], [10.99, 7.32, 9.91], [0.0, 3.66, 12.47], [1.83, 5.49, 12.47], [1.83, 5.49, 15.06], [3.66, 3.66, 15.06], [0.0, 3.66, 17.65], [1.83, 5.49, 17.65], [1.82, 5.48, 20.25], [10.98, 3.68, 20.29], [0.1, 3.62, 22.91], [1.87, 5.59, 22.82], [3.66, 10.99, 7.4], [1.83, 9.15, 7.22], [1.83, 9.16, 9.83], [10.99, 10.99, 9.91], [0.0, 7.33, 12.47], [1.83, 9.16, 12.47], [1.83, 9.16, 15.06], [3.66, 7.33, 15.06], [0.0, 7.33, 17.65], [1.83, 9.16, 17.65], [1.82, 9.17, 20.25], [10.95, 7.33, 20.27], [0.03, 7.32, 22.81], [1.87, 9.06, 22.83], [7.32, 3.66, 7.4], [5.49, 1.83, 7.22], [5.49, 1.83, 9.83], [3.66, 3.66, 9.91], [3.66, 0.0, 12.47], [5.49, 1.83, 12.47], [5.49, 1.83, 15.06], [7.33, 0.0, 15.06], [3.66, 0.0, 17.65], [5.49, 1.83, 17.65], [5.48, 1.83, 20.31], [3.66, -0.01, 20.23], [3.66, 10.91, 22.82], [5.44, 1.83, 22.88], [7.32, 7.32, 7.4], [5.49, 5.49, 7.22], [5.49, 5.49, 9.83], [3.66, 7.32, 9.91], [3.66, 3.66, 12.47], [5.49, 5.49, 12.47], [5.49, 5.49, 15.06], [7.33, 3.66, 15.06], [3.66, 3.66, 17.65], [5.49, 5.49, 17.65], [5.5, 5.48, 20.25], [3.66, 3.67, 20.23], [3.66, 3.74, 22.82], [5.46, 5.59, 22.82], [7.32, 10.99, 7.4], [5.49, 9.15, 7.22], [5.49, 9.16, 9.83], [3.66, 10.99, 9.91], [3.66, 7.33, 12.47], [5.49, 9.16, 12.47], [5.49, 9.16, 15.06], [7.33, 7.33, 15.06], [3.66, 7.33, 17.65], [5.49, 9.16, 17.65], [5.5, 9.17, 20.25], [3.66, 7.33, 20.09], [3.67, 7.32, 22.47], [5.46, 9.06, 22.82], [10.99, 3.66, 7.4], [9.16, 1.83, 7.22], [9.16, 1.83, 9.83], [7.33, 3.66, 9.91], [7.33, 0.0, 12.47], [9.16, 1.83, 12.47], [9.16, 1.83, 15.06], [10.99, 10.99, 15.06], [7.33, 0.0, 17.65], [9.16, 1.83, 17.65], [9.16, 1.83, 20.3], [7.34, 10.97, 20.29], [7.23, 0.04, 22.89], [9.16, 1.83, 22.84], [10.99, 7.32, 7.4], [9.16, 5.49, 7.22], [9.16, 5.49, 9.83], [7.33, 7.32, 9.91], [7.33, 3.66, 12.47], [9.16, 5.49, 12.47], [9.16, 5.49, 15.06], [10.99, 3.66, 15.06], [7.33, 3.66, 17.65], [9.16, 5.49, 17.65], [9.16, 5.47, 20.28], [7.34, 3.68, 20.28], [7.23, 3.62, 22.89], [9.15, 5.54, 23.2], [10.99, 10.99, 7.4], [9.16, 9.15, 7.22], [9.16, 9.16, 9.83], [7.33, 10.99, 9.91], [7.33, 7.33, 12.47], [9.16, 9.16, 12.47], [9.16, 9.16, 15.06], [10.99, 7.33, 15.06], [7.33, 7.33, 17.65], [9.16, 9.16, 17.65], [9.16, 9.18, 20.28], [7.37, 7.33, 20.26], [7.29, 7.32, 22.8], [9.15, 9.11, 23.2], [9.13, 4.58, 36.03], [0.89, 8.66, 34.91], [0.89, 5.99, 34.92], [9.12, 7.32, 33.86], [2.27, 10.08, 33.01], [10.49, 10.08, 33.01], [0.88, 7.33, 31.96], [9.13, 5.95, 31.0], [9.13, 8.7, 31.0], [0.91, 4.57, 29.97], [10.49, 7.33, 29.05], [2.28, 7.33, 29.05], [9.13, 10.13, 28.05], [0.91, 8.7, 27.14], [0.91, 5.96, 27.14], [9.13, 7.33, 25.98], [2.18, 10.05, 25.1], [10.49, 9.97, 25.22], [3.64, 4.58, 36.03], [6.38, 8.66, 34.91], [6.38, 5.99, 34.92], [3.63, 7.32, 33.86], [7.76, 10.08, 33.01], [5.0, 10.08, 33.01], [6.38, 7.33, 31.96], [3.63, 5.95, 31.0], [3.63, 8.7, 31.0], [6.36, 4.57, 29.98], [4.99, 7.33, 29.05], [7.76, 7.33, 29.05], [3.63, 10.13, 27.98], [6.36, 8.7, 27.15], [6.36, 5.96, 27.15], [3.62, 7.33, 25.87], [7.77, 9.97, 25.23], [5.09, 10.04, 25.1], [9.13, 10.07, 36.03], [0.89, 3.17, 34.91], [0.89, 0.5, 34.92], [9.12, 1.83, 33.86], [2.27, 4.58, 33.01], [10.49, 4.58, 33.01], [0.88, 1.84, 31.96], [9.13, 0.46, 31.0], [9.13, 3.21, 31.0], [0.91, 10.09, 29.97], [10.49, 1.83, 29.01], [2.27, 1.83, 29.01], [9.13, 4.52, 28.05], [0.91, 3.19, 27.04], [0.91, 0.48, 27.04], [9.13, 1.83, 25.78], [2.18, 4.61, 25.1], [10.49, 4.69, 25.22], [3.64, 10.07, 36.03], [6.38, 3.17, 34.91], [6.38, 0.5, 34.92], [3.63, 1.83, 33.86], [7.76, 4.58, 33.01], [5.0, 4.58, 33.01], [6.38, 1.84, 31.96], [3.63, 0.46, 31.0], [3.63, 3.21, 31.0], [6.36, 10.09, 29.98], [4.99, 1.83, 29.01], [7.76, 1.83, 29.01], [3.63, 4.53, 27.97], [6.36, 3.19, 27.04], [6.36, 0.48, 27.04], [3.64, 1.83, 25.66], [7.77, 4.69, 25.22], [5.09, 4.62, 25.1]], "largest_force_eV_per_A": 0.037}, "run_times": ["structure search with the learned potential PET-MAD and D3 (198 atoms): 229 s on 16 vCPUs (Intel Xeon).", "r²SCAN+rVV10 potentials and edges of a bulk crystal in our DFT code (2 atoms): 3 s on 16 vCPUs (AMD EPYC).", "HSE06 band edges of a bulk crystal in our DFT code (2 atoms): 4 s on 16 vCPUs (AMD EPYC).", "r²SCAN+rVV10 relaxation of a slab in our DFT code, 7 runs (72 to 198 atoms): 46 to 1,571 s each on 16 vCPUs (AMD EPYC, Intel Xeon).", "r²SCAN+rVV10 single point of a slab in our DFT code, 3 runs (198 atoms): 276 to 531 s each on 60 vCPUs (AMD EPYC, Intel Xeon).", "r²SCAN+rVV10 single point of a slab in our DFT code, 4 runs (72 to 126 atoms): 100 to 176 s each on 16 vCPUs (Intel Xeon)."]}